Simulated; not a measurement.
{"material": "P4₂/mnm ZnSb₂O₆(100) on I4/mmm Ba₂ZnN₂(001)", "family": "junctions of semiconductors and insulators", "design": {"substrate": "Ba2ZnN2", "film": "ZnSb2O6", "fit": 1}, "method": "One abrupt interface between two stoichiometric slabs in vacuum, at 0 K, with the film strained to the substrate. Indices are on the axes of each space group's standard setting. Each crystal was relaxed beforehand in r²SCAN+rVV10 in VASP. The learned potential PET-MAD ranked its faces and endings, and with D3 chose the arrangement, and but for magnetic metals and some other magnets set the film's thinning and inner displacements and each slab's far face, which DFT holds as they are. r²SCAN+rVV10 in our DFT code (PAW, 480 eV, dipole correction) relaxed up to 6 Å on each side of the interface, and the same atoms of each slab alone, for up to three pairs of endings. The values are those of the pair with the highest work of separation less the cost of its two cuts, which is the potential's less what the bare slabs gain in DFT. Band edges are those of the unstrained bulk crystals in HSE06, plus any spin–orbit shift from r²SCAN in VASP, lined up by the atoms' potentials in each slab's middle, and followed to the interface along any field there.", "check_against_measurements": {"summary": "The valence offsets were compared with published measurements on 103 pairs, whatever face was measured, and the conduction offsets on 40, many of them derived from measured gaps. They were 0.91 and 0.93 eV off (root mean square). Half of the valence offsets were within 0.38 eV, but 19 missed by over 1 eV, and the worst by 3.9 eV. Sorted afterwards, those with a face that is said to be made neutral by a partly filled plane, or with a warning of a field, did no better than predicting no change, and those with a gap of over 6 eV were about 1.2 eV off. The work and the dipole are unchecked. About a fifth of the library was added after this comparison: most of its magnets, ordered alloys and semimetals, every crystal of over 24 atoms, and those with Pr, Nd or a noble gas.", "properties": {"valence offset": {"bar": "missed, with a mean error in a change of 0.92 eV, against a bar of 0.35 and 1.76 for predicting no change", "least_change_taken_as_resolved": "0.95 eV"}, "conduction offset": {"bar": "missed, with a mean error in a change of 0.70 eV, against a bar of 0.35 and 1.42 for predicting no change", "least_change_taken_as_resolved": "0.95 eV"}}}, "known_limit": "Our DFT code often warns that a k-mesh, which is shifted off Γ, lacks the crystal's symmetry. For 107 bulk crystals with that warning, the HSE06 gaps were within 0.1 eV of VASP's. Its effect on the slabs is untested.", "warnings": ["Nothing tests how far the two crystals would react in time, or whether this interface could be grown. Other faces, endings or oxygen contents can give very different values."], "caution": "Some of these results are doubtful; see the notes after them.", "substrate": {"formula": "Ba2ZnN2", "space_group": "I4/mmm", "lattice_lengths_A": [4.146, 4.146, 12.914], "face": "(001)", "cells_in_the_ending": 1, "outer_planes_before_relaxing": "BaN, Zn at 2.0 Å", "on_the_relaxed_bare_face": "each element's outermost atom lies at a depth of 0.0 Å for Ba, 0.3 Å for N and 2.1 Å for Zn", "hse06_gap_eV": 1.18, "r2scan_rvv10_gap_without_spin_orbit_coupling_eV": 0.67, "spin_orbit_coupling_included": true, "bare_ionisation_energy_eV": 1.68, "bare_electron_affinity_eV": 0.49}, "film": {"formula": "ZnSb2O6", "space_group": "P4_2/mnm", "lattice_lengths_A": [4.668, 4.668, 9.299], "face": "(100)", "cells_in_the_ending": 1, "outer_planes_before_relaxing": "O₃, ZnSb₂ at 0.9 Å, O₃ at 1.8 Å, O₃ at 2.3 Å", "on_the_relaxed_bare_face": "each element's outermost atom lies at a depth of 0.0 Å for O, 0.8 Å for Zn and 1.1 Å for Sb", "note": "The lattice lengths are the unstrained crystal's, and the bare levels the strained film's.", "hse06_gap_eV": 2.81, "r2scan_rvv10_gap_without_spin_orbit_coupling_eV": 1.65, "spin_orbit_coupling_included": true, "bare_ionisation_energy_eV": 9.41, "bare_electron_affinity_eV": 6.6}, "fit": "2 cells of ZnSb₂O₆(100) on 5 of Ba₂ZnN₂(001), with [010] along [2-10], in 85.9 Å² and 244 atoms; the film is strained by −0.3% and −0.7% in the plane and +0.6% along its normal", "values": {"valence_offset_eV": -2.97, "conduction_offset_eV": -1.35, "work_of_separation_J_per_m2": 1.32, "shortest_distance_across_A": 2.54, "interface_dipole_eV": 4.76, "alignment": "a broken gap (type III), with the lower conduction edge in ZnSb₂O₆ and the higher valence edge in Ba₂ZnN₂"}, "standard_errors": {"valence_offset_eV": 0.2, "conduction_offset_eV": 0.2, "interface_dipole_eV": 0.2}, "definitions": {"valence_offset_eV": "The film's valence edge less the substrate's.", "conduction_offset_eV": "The film's conduction edge less the substrate's.", "work_of_separation_J_per_m2": "The energy to part the interface into two relaxed slabs, with the film still strained.", "shortest_distance_across_A": "The shortest distance between an atom of the substrate and one of the film.", "interface_dipole_eV": "How far joining raises the film's levels against the substrate's, from where a common vacuum level puts them.", "standard_errors": "Rough allowances for tied endings, a field in a slab, charge in r²SCAN's bands or a semimetal's gap on the k-mesh. They aren't statistical, and leave out the method's own error."}, "search": ["the learned potential PET-MAD, with D3's dispersion, relaxed 32 placings, and has a work of separation of 1.26 J/m² for this one", "Ba₂ZnN₂ ends, before relaxing and in one cell of its face, in BaN, Zn at 2.0 Å", "ZnSb₂O₆ ends, before relaxing and in one cell of its face, in O₃, ZnSb₂ at 0.9 Å, O₃ at 1.8 Å, O₃ at 2.3 Å"], "other_endings": [], "bonding": "shortest distance across 2.54 Å (O–Ba, the film's atom first); contacts within 1.17 times their covalent radii and 0.7 Å of both atoms' shortest: O–Ba 10.5 per nm² at 2.54–3.05 Å, Zn–Ba 1.2 per nm² at 3.37 Å", "structure": {"cell_A": [[4.146, 8.292, 0.0], [-8.292, 4.146, 0.0], [0.0, 0.0, 60.48]], "symbols": "Ba N Zn N Ba Ba N Zn N Ba Ba N Zn N Ba Ba N Zn N Ba Ba N Zn N Ba Ba N Zn N Ba Ba N Zn N Ba Ba N Zn N Ba Ba N Zn N Ba Ba N Zn N Ba Ba N Zn N Ba Ba N Zn N Ba Ba N Zn N Ba Ba N Zn N Ba Ba N Zn N Ba Ba N Zn N Ba Ba N Zn N Ba Ba N Zn N Ba Ba N Zn N Ba Ba N Zn N Ba O O O Zn Sb Sb O O O O O O Zn Sb Sb O O O O O O Zn Sb Sb O O O O O O Zn Sb Sb O O O O O O Zn Sb Sb O O O O O O Zn Sb Sb O O O O O O Zn Sb Sb O O O O O O Zn Sb Sb O O O O O O Zn Sb Sb O O O O O O Zn Sb Sb O O O O O O Zn Sb Sb O O O O O O Zn Sb Sb O O O O O O Zn Sb Sb O O O O O O Zn Sb Sb O O O O O O Zn Sb Sb O O O O O O Zn Sb Sb O O O", "substrate_atoms": 100, "positions_from_the_learned_potential_A": [[-4.14, 4.14, 7.86], [-2.06, 6.22, 8.24], [-2.07, 6.22, 10.05], [-2.08, 6.22, 11.87], [-0.0, 8.29, 12.01], [-2.07, 6.22, 14.44], [-0.0, 8.29, 14.62], [-4.15, 4.15, 16.45], [-4.15, 4.15, 18.27], [-2.07, 6.22, 18.45], [-4.15, 4.15, 20.9], [-2.07, 6.22, 21.08], [-2.07, 6.22, 22.9], [-2.07, 6.22, 24.73], [-0.0, 8.29, 24.91], [-2.09, 6.18, 27.41], [0.02, 8.42, 27.41], [-4.33, 4.1, 29.24], [-0.19, 7.62, 30.89], [-2.17, 5.97, 31.63], [-4.14, 8.29, 7.86], [-2.06, 10.36, 8.24], [-2.07, 10.36, 10.05], [-2.08, 10.37, 11.87], [-4.15, 4.14, 12.01], [-2.07, 10.36, 14.44], [-4.15, 4.15, 14.62], [-4.15, 8.29, 16.45], [-4.15, 8.29, 18.27], [-2.07, 10.36, 18.45], [-4.15, 8.29, 20.9], [-2.07, 10.36, 21.08], [-2.07, 10.36, 22.9], [-2.07, 10.36, 24.73], [-4.15, 4.15, 24.91], [-2.09, 10.34, 27.43], [-4.06, 4.21, 27.44], [-4.16, 8.2, 29.25], [-4.79, 3.94, 30.94], [-2.45, 10.53, 31.78], [-8.28, 4.14, 7.86], [-6.21, 6.22, 8.24], [-6.22, 6.22, 10.05], [-6.22, 6.22, 11.87], [-4.15, 8.29, 12.01], [-6.22, 6.22, 14.44], [-4.15, 8.29, 14.62], [0.0, 0.0, 16.45], [0.0, 0.0, 18.27], [-6.22, 6.22, 18.45], [-8.29, 4.15, 20.9], [-6.22, 6.22, 21.08], [-6.22, 6.22, 22.9], [-6.22, 6.22, 24.73], [-4.15, 8.29, 24.91], [-6.24, 6.2, 27.45], [-4.12, 8.38, 27.44], [4.01, 8.15, 29.22], [-4.26, 7.87, 30.98], [-6.3, 6.33, 31.88], [0.01, 4.14, 7.86], [2.08, 6.22, 8.24], [2.08, 6.22, 10.05], [2.07, 6.22, 11.87], [4.14, 8.29, 12.01], [2.07, 6.22, 14.44], [4.15, 8.29, 14.62], [-0.0, 4.15, 16.45], [-0.0, 4.15, 18.27], [2.07, 6.22, 18.45], [0.0, 4.15, 20.9], [2.07, 6.22, 21.08], [2.07, 6.22, 22.9], [2.07, 6.22, 24.73], [4.15, 8.29, 24.91], [2.06, 6.18, 27.44], [-8.22, 4.25, 27.43], [-0.07, 3.96, 29.22], [3.56, 7.72, 30.89], [1.73, 5.94, 31.75], [0.01, 8.29, 7.86], [-2.06, 2.07, 8.24], [-2.07, 2.07, 10.05], [-2.08, 2.08, 11.87], [-0.0, 4.14, 12.01], [-2.07, 2.07, 14.44], [-0.0, 4.15, 14.62], [-0.0, 8.29, 16.45], [-0.0, 8.29, 18.27], [-2.07, 2.07, 18.45], [0.0, 8.29, 20.9], [-2.07, 2.07, 21.08], [-2.07, 2.07, 22.9], [-2.07, 2.07, 24.73], [-0.0, 4.15, 24.91], [-2.1, 2.06, 27.39], [0.04, 4.25, 27.42], [-0.1, 8.12, 29.2], [-0.25, 3.49, 30.92], [-2.19, 1.63, 31.4], [-2.27, 4.05, 52.62], [-5.31, 5.56, 52.62], [0.28, 2.58, 52.46], [-3.62, 5.15, 51.78], [-6.29, 6.68, 51.48], [-0.79, 3.94, 51.47], [1.1, 4.22, 50.76], [-4.49, 7.07, 50.68], [-1.57, 5.6, 50.68], [-1.36, 2.81, 49.99], [-6.85, 5.56, 49.99], [-4.12, 4.15, 50.04], [1.65, 5.33, 49.11], [-1.09, 6.76, 49.16], [-3.86, 8.14, 49.17], [-2.88, 6.64, 48.29], [-5.61, 7.94, 48.24], [-0.19, 5.24, 48.23], [-2.51, 3.81, 47.72], [-5.36, 5.23, 47.72], [0.23, 2.49, 47.67], [-3.52, 5.36, 46.8], [-6.28, 6.73, 46.8], [-0.76, 3.98, 46.79], [1.03, 4.07, 45.91], [-4.55, 6.87, 45.84], [-1.69, 5.46, 45.85], [-1.44, 2.73, 45.41], [-6.87, 5.46, 45.39], [-4.16, 4.07, 45.34], [1.66, 5.36, 44.45], [-1.09, 6.73, 44.44], [-3.87, 8.13, 44.46], [-2.88, 6.64, 43.56], [-5.6, 7.99, 43.49], [-0.17, 5.26, 43.5], [-2.49, 3.84, 43.06], [-5.35, 5.25, 43.05], [0.23, 2.5, 42.99], [-3.52, 5.36, 42.1], [-6.28, 6.73, 42.11], [-0.76, 3.98, 42.1], [1.03, 4.07, 41.22], [-4.55, 6.87, 41.15], [-1.69, 5.46, 41.16], [-1.44, 2.73, 40.71], [-6.87, 5.46, 40.7], [-4.16, 4.07, 40.64], [1.66, 5.36, 39.76], [-1.09, 6.73, 39.75], [-3.87, 8.13, 39.76], [-2.87, 6.66, 38.84], [-5.6, 7.98, 38.8], [-0.18, 5.23, 38.84], [-2.53, 3.79, 38.29], [-5.35, 5.24, 38.26], [0.27, 2.45, 38.26], [-3.51, 5.46, 37.38], [-6.21, 6.78, 37.36], [-0.75, 3.95, 37.47], [1.0, 4.11, 36.54], [-4.54, 7.0, 36.32], [-1.64, 5.46, 36.53], [-1.33, 2.88, 35.88], [-6.81, 5.55, 35.88], [-4.06, 4.18, 35.83], [1.53, 5.3, 35.08], [-1.14, 6.7, 35.13], [-4.01, 8.26, 34.72], [-2.79, 6.47, 34.09], [-5.85, 8.16, 33.89], [-0.06, 5.8, 33.83], [-0.2, 8.2, 52.62], [-3.24, 9.71, 52.62], [2.35, 6.73, 52.46], [-1.55, 9.3, 51.78], [-4.22, 10.83, 51.48], [1.28, 8.08, 51.47], [3.17, 8.37, 50.76], [-2.42, 11.21, 50.68], [0.51, 9.75, 50.68], [0.71, 6.96, 49.99], [-4.77, 9.7, 49.99], [-2.05, 8.29, 50.04], [-0.42, 1.18, 49.11], [-3.16, 2.61, 49.16], [-5.93, 3.99, 49.17], [-4.95, 2.49, 48.29], [-3.54, 12.09, 48.24], [1.88, 9.38, 48.23], [-0.44, 7.96, 47.72], [-3.29, 9.37, 47.72], [2.3, 6.64, 47.67], [-1.45, 9.5, 46.8], [-4.2, 10.88, 46.8], [1.31, 8.13, 46.79], [3.1, 8.22, 45.91], [-2.48, 11.02, 45.84], [0.38, 9.61, 45.85], [0.63, 6.87, 45.41], [-4.8, 9.61, 45.39], [-2.08, 8.22, 45.34], [-0.41, 1.21, 44.45], [-3.17, 2.59, 44.44], [-5.95, 3.98, 44.46], [-4.96, 2.5, 43.56], [-7.67, 3.84, 43.49], [1.91, 9.4, 43.5], [-0.41, 7.99, 43.06], [-3.28, 9.4, 43.05], [2.3, 6.64, 42.99], [-1.45, 9.5, 42.1], [-4.2, 10.88, 42.11], [1.31, 8.13, 42.1], [3.1, 8.22, 41.22], [-2.48, 11.02, 41.15], [0.38, 9.61, 41.16], [0.63, 6.87, 40.71], [-4.8, 9.61, 40.7], [-2.08, 8.22, 40.64], [-0.41, 1.21, 39.76], [-3.17, 2.59, 39.75], [-5.95, 3.98, 39.76], [-4.95, 2.5, 38.84], [-3.52, 12.1, 38.77], [1.91, 9.4, 38.81], [-0.41, 7.95, 38.34], [-3.31, 9.37, 38.29], [2.31, 6.66, 38.32], [-1.48, 9.42, 37.44], [-4.23, 10.86, 37.39], [1.33, 8.12, 37.42], [3.13, 8.29, 36.52], [-2.46, 11.01, 36.42], [0.43, 9.66, 36.53], [0.7, 6.99, 35.94], [-4.89, 9.77, 35.91], [-1.9, 8.3, 35.82], [-0.38, 1.14, 35.02], [-3.13, 2.53, 35.14], [-5.91, 3.94, 35.13], [-4.81, 2.6, 34.06], [-7.23, 4.2, 33.76], [-2.08, 1.44, 33.95]], "relaxed_positions_A": [[-4.14, 4.14, 7.86], [-2.06, 6.22, 8.24], [-2.07, 6.22, 10.05], [-2.08, 6.22, 11.87], [-0.0, 8.29, 12.01], [-2.07, 6.22, 14.44], [0.0, 8.29, 14.62], [-4.15, 4.15, 16.45], [-4.15, 4.15, 18.27], [-2.07, 6.22, 18.45], [-4.15, 4.15, 20.9], [-2.07, 6.22, 21.08], [-2.07, 6.22, 22.9], [-2.07, 6.22, 24.73], [0.0, 8.29, 24.91], [-2.1, 6.19, 27.4], [-0.01, 8.31, 27.47], [-4.26, 4.1, 29.32], [-0.13, 7.96, 31.05], [-2.15, 6.03, 31.63], [-4.14, 8.29, 7.86], [-2.06, 10.36, 8.24], [-2.07, 10.36, 10.05], [-2.08, 10.37, 11.87], [-4.15, 4.14, 12.01], [-2.07, 10.36, 14.44], [-4.15, 4.15, 14.62], [-4.15, 8.29, 16.45], [-4.15, 8.29, 18.27], [-2.07, 10.36, 18.45], [-4.15, 8.29, 20.9], [-2.07, 10.36, 21.08], [-2.07, 10.36, 22.9], [-2.07, 10.36, 24.73], [-4.15, 4.15, 24.91], [-2.09, 10.35, 27.42], [-4.12, 4.15, 27.5], [-4.16, 8.22, 29.32], [-4.48, 4.04, 31.08], [-2.37, 10.46, 31.81], [-8.28, 4.14, 7.86], [-6.21, 6.22, 8.24], [-6.22, 6.22, 10.05], [-6.22, 6.22, 11.87], [-4.15, 8.29, 12.01], [-6.22, 6.22, 14.44], [-4.15, 8.29, 14.62], [0.0, 0.0, 16.45], [0.0, 0.0, 18.27], [-6.22, 6.22, 18.45], [-8.29, 4.15, 20.9], [-6.22, 6.22, 21.08], [-6.22, 6.22, 22.9], [-6.22, 6.22, 24.73], [-4.15, 8.29, 24.91], [-6.24, 6.2, 27.45], [-4.15, 8.32, 27.5], [4.02, 8.15, 29.27], [-4.19, 8.04, 31.09], [-6.24, 6.34, 31.93], [0.01, 4.14, 7.86], [2.08, 6.22, 8.24], [2.08, 6.22, 10.05], [2.07, 6.22, 11.87], [4.14, 8.29, 12.01], [2.07, 6.22, 14.44], [4.15, 8.29, 14.62], [0.0, 4.15, 16.45], [0.0, 4.15, 18.27], [2.07, 6.22, 18.45], [0.0, 4.15, 20.9], [2.07, 6.22, 21.08], [2.07, 6.22, 22.9], [2.07, 6.22, 24.73], [4.15, 8.29, 24.91], [2.05, 6.18, 27.44], [-8.25, 4.18, 27.47], [-0.05, 3.99, 29.27], [3.63, 7.79, 30.97], [1.77, 5.93, 31.77], [0.01, 8.29, 7.86], [-2.06, 2.07, 8.24], [-2.07, 2.07, 10.05], [-2.08, 2.08, 11.87], [-0.0, 4.14, 12.01], [-2.07, 2.07, 14.44], [0.0, 4.15, 14.62], [0.0, 8.29, 16.45], [0.0, 8.29, 18.27], [-2.07, 2.07, 18.45], [0.0, 8.29, 20.9], [-2.07, 2.07, 21.08], [-2.07, 2.07, 22.9], [-2.07, 2.07, 24.73], [0.0, 4.15, 24.91], [-2.1, 2.06, 27.38], [-0.02, 4.17, 27.45], [-0.1, 8.17, 29.29], [-0.09, 3.72, 31.02], [-2.23, 1.7, 31.43], [-2.26, 4.06, 52.61], [-5.3, 5.57, 52.61], [0.28, 2.59, 52.44], [-3.61, 5.16, 51.77], [-6.28, 6.69, 51.46], [-0.78, 3.94, 51.46], [1.11, 4.23, 50.75], [-4.49, 7.07, 50.67], [-1.56, 5.6, 50.66], [-1.36, 2.81, 49.98], [-6.84, 5.56, 49.98], [-4.12, 4.15, 50.03], [1.66, 5.33, 49.09], [-1.08, 6.76, 49.15], [-3.85, 8.14, 49.15], [-2.87, 6.64, 48.28], [-5.6, 7.95, 48.22], [-0.19, 5.24, 48.22], [-2.5, 3.82, 47.71], [-5.36, 5.23, 47.7], [0.23, 2.49, 47.66], [-3.51, 5.36, 46.78], [-6.27, 6.74, 46.79], [-0.76, 3.99, 46.78], [1.03, 4.08, 45.89], [-4.55, 6.88, 45.83], [-1.68, 5.46, 45.84], [-1.44, 2.73, 45.39], [-6.86, 5.47, 45.38], [-4.15, 4.08, 45.32], [1.67, 5.36, 44.44], [-1.09, 6.74, 44.43], [-3.87, 8.13, 44.44], [-2.88, 6.65, 43.55], [-5.59, 7.99, 43.48], [-0.16, 5.26, 43.49], [-2.48, 3.84, 43.05], [-5.34, 5.26, 43.03], [0.23, 2.5, 42.98], [-3.51, 5.36, 42.09], [-6.27, 6.74, 42.09], [-0.76, 3.99, 42.08], [1.03, 4.08, 41.2], [-4.55, 6.88, 41.13], [-1.68, 5.46, 41.14], [-1.44, 2.73, 40.7], [-6.86, 5.47, 40.68], [-4.15, 4.08, 40.63], [1.67, 5.36, 39.74], [-1.09, 6.74, 39.74], [-3.87, 8.13, 39.75], [-2.87, 6.66, 38.84], [-5.59, 7.97, 38.8], [-0.18, 5.23, 38.84], [-2.52, 3.8, 38.3], [-5.35, 5.25, 38.27], [0.28, 2.47, 38.27], [-3.51, 5.47, 37.34], [-6.21, 6.79, 37.35], [-0.75, 3.95, 37.46], [1.01, 4.12, 36.56], [-4.54, 7.02, 36.32], [-1.62, 5.46, 36.53], [-1.33, 2.86, 35.9], [-6.82, 5.54, 35.9], [-4.06, 4.19, 35.82], [1.52, 5.3, 35.08], [-1.14, 6.71, 35.14], [-4.0, 8.29, 34.7], [-2.79, 6.49, 34.1], [-5.84, 8.16, 33.92], [-0.07, 5.81, 33.84], [-0.19, 8.2, 52.61], [-3.23, 9.71, 52.61], [2.36, 6.73, 52.44], [-1.54, 9.3, 51.77], [-4.21, 10.83, 51.46], [1.29, 8.09, 51.46], [3.18, 8.37, 50.75], [-2.41, 11.22, 50.67], [0.51, 9.75, 50.66], [0.72, 6.96, 49.98], [-4.77, 9.71, 49.98], [-2.04, 8.3, 50.03], [-0.42, 1.19, 49.09], [-3.15, 2.61, 49.15], [-5.92, 4.0, 49.15], [-4.95, 2.49, 48.28], [-3.53, 12.09, 48.22], [1.89, 9.38, 48.22], [-0.43, 7.96, 47.71], [-3.28, 9.38, 47.7], [2.31, 6.64, 47.66], [-1.44, 9.51, 46.78], [-4.2, 10.88, 46.79], [1.32, 8.13, 46.78], [3.1, 8.22, 45.89], [-2.47, 11.02, 45.83], [0.39, 9.61, 45.84], [0.64, 6.88, 45.39], [-4.79, 9.61, 45.38], [-2.08, 8.22, 45.32], [-0.4, 1.22, 44.44], [-3.16, 2.59, 44.43], [-5.94, 3.99, 44.44], [-4.95, 2.5, 43.55], [-7.66, 3.84, 43.48], [1.91, 9.41, 43.49], [-0.41, 7.99, 43.05], [-3.27, 9.4, 43.03], [2.31, 6.65, 42.98], [-1.44, 9.51, 42.09], [-4.2, 10.88, 42.09], [1.32, 8.13, 42.08], [3.1, 8.22, 41.2], [-2.47, 11.02, 41.13], [0.39, 9.61, 41.14], [0.64, 6.88, 40.7], [-4.79, 9.61, 40.68], [-2.08, 8.22, 40.63], [-0.4, 1.22, 39.74], [-3.16, 2.59, 39.74], [-5.94, 3.99, 39.75], [-4.95, 2.49, 38.85], [-3.52, 12.09, 38.79], [1.91, 9.4, 38.82], [-0.4, 7.95, 38.34], [-3.3, 9.38, 38.3], [2.31, 6.67, 38.32], [-1.48, 9.42, 37.41], [-4.23, 10.86, 37.39], [1.33, 8.13, 37.42], [3.13, 8.29, 36.53], [-2.47, 11.02, 36.44], [0.45, 9.67, 36.54], [0.7, 7.0, 35.96], [-4.89, 9.78, 35.92], [-1.91, 8.3, 35.83], [-0.38, 1.11, 34.99], [-3.12, 2.53, 35.13], [-5.92, 3.94, 35.13], [-4.85, 2.55, 34.1], [-7.23, 4.2, 33.76], [-2.08, 1.41, 33.95]], "largest_force_eV_per_A": 0.051}, "notes_on_the_results": {"warnings": ["Alone, the slab of Ba₂ZnN₂ carries a field, by which its bare levels were moved 0.13 eV.", "Alone, the slab of Ba₂ZnN₂ has states deep in its gap, as a face that isn't fully reconstructed does. Its bare levels, the dipole and the work may therefore be far from a real surface's, and so may the line-up where the crystals hardly bond.", "In r²SCAN's narrower gaps the two crystals' bands overlap, so charge that passes between them may make the offsets too small."]}, "run_times": ["structure search with the learned potential PET-MAD and D3 (244 atoms): 903 s on 16 vCPUs (AMD EPYC).", "r²SCAN+rVV10 potentials and edges of a bulk crystal in our DFT code, 2 runs (5 to 18 atoms): 5 to 7 s each on 16 vCPUs (AMD EPYC).", "HSE06 band edges of a bulk crystal in our DFT code, 2 runs (5 to 18 atoms): 8 to 9 s each on 16 vCPUs (AMD EPYC, Intel Xeon).", "r²SCAN+rVV10 relaxation of a slab in our DFT code, 2 runs (144 to 244 atoms): 94 to 717 s each on 16 vCPUs (AMD EPYC).", "r²SCAN+rVV10 single point of a slab in our DFT code, 2 runs (144 to 244 atoms): 46 to 849 s each on 16 vCPUs (AMD EPYC, Intel Xeon).", "r²SCAN+rVV10 relaxation of a slab in our DFT code (100 atoms): 962 s on 16 vCPUs (AMD EPYC).", "r²SCAN+rVV10 single point of a slab in our DFT code (100 atoms): 239 s on 16 vCPUs (AMD EPYC)."]}